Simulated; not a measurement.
{"property": "nucleation of a metal on a surface: a small cluster", "metal": "Nb", "atoms": 2, "substrate": "monolayer 1T-SnS₂", "series": ["Nb clusters on monolayer 1T-SnS₂, by the number of atoms", "Clusters of 2 atoms on monolayer 1T-SnS₂, by the metal", "Clusters of 2 Nb atoms, by the substrate"], "slab": "It's one free-standing layer. Its cell has 48 atoms.", "method": "Plane-wave PAW DFT, with a dipole correction, a 2×2 k-mesh and 0.03 eV of Gaussian smearing, from which the energies are extrapolated to none. r²SCAN+rVV10 (cutoff 450 eV) chose the structures. PBEsol (420 eV) and rev-vdW-DF2 (420 eV) relaxed those again wherever they give a value, with no wider search. Each of these has its own lattice constant. HSE06+D3(BJ) (420 eV) gives single points on r²SCAN+rVV10's structures. In the DFT code each final energy had a search for lower electronic states with collinear spins, which doesn't try every magnetic order. There is no spin–orbit, zero-point or thermal term, and no vibrations were calculated. The free atom is in each method's lowest state, which needn't be the real atom's.", "search": "The learned potentials PET-MAD-S v1.6.0 and PET-OMat-S v1.0.0 (with D3) and a third one relaxed 430 random, grown and altered starts, and any that split or came within 4.3 Å of its periodic image was dropped. r²SCAN+rVV10 at 450 eV on a 1×1 k-mesh shifted off Γ began to relax 8 of their low structures, and went on with 3, of which 2 had the full settings. A potential also chose some of the relaxations' steps, but every structure here ends on DFT's own forces (at most 0.06 eV/Å, or 0.08 in the other relaxed methods). The lone adatom was relaxed from a structure that another search had found.", "definitions": "On the learned potentials most of this metal's clusters break bonds of this surface, so flat and heaped ones aren't compared. The energies are of the lowest structure that was met by relaxing clusters onto the surface, and include any reaction, so the binding against free atoms is only a lower bound. A positive binding is a gain.", "known_errors": "This method missed our own marks against measurements. In r²SCAN+rVV10, dimers' binding on metals had a median error of 47% (0.09 eV; always guessing the measured median gives 34%), too strong in 6 of 14, with the right sign in 10 of 11 changes over 0.1 eV. Lone atoms' binding, nearly all on metals, had a median error of 26% (0.53 eV; always guessing the measured median gives 15%), too strong in 21 of 26, with the right sign in 48 of 62 changes over 0.1 eV. Whether the flat cluster of six is the lower gave the observed wetting in 50 of 59 pairs, and wrongly said 'wets' in 9 and 'does not wet' in 0, while guessing that metals alone are wetted gets 50. No nitride, silica or passivated face was among these. A search of twice the effort from another seed, on 5 random pairs of this sort, ended over 0.1 eV lower for 3 of 10 structures and as much higher for 1 (by at most 0.6 eV, or 4% of that one's binding against free atoms).", "doubts": ["Some of these results are doubtful; see the notes after them."], "energies_eV": {"binding per atom, against lone adatoms": {"r²SCAN+rVV10": 0.74, "PBEsol": 0.69, "rev-vdW-DF2": 0.7, "HSE06+D3(BJ)": 0.65}, "energy per atom over the bulk metal": {"r²SCAN+rVV10": 0.26, "PBEsol": 0.16, "rev-vdW-DF2": -0.08}, "binding per atom, against free atoms": {"r²SCAN+rVV10": 6.5, "PBEsol": 7.54, "rev-vdW-DF2": 7.43, "HSE06+D3(BJ)": 6.54}}, "agreement_on_the_sign": {"binding per atom, against lone adatoms": "all 4 methods agree"}, "structures_in_r²SCAN+rVV10": {"surface_cell_ang": [[14.62, 0.0], [7.31, 12.66]], "lowest": {"shape": "a line", "distances_between_neighbours_ang": [2.98], "each_atom's_nearest_in_the_slab_ang": ["S 2.26, S 2.35, S 2.41", "S 2.26, S 2.35, S 2.40"], "heights_over_the_clean_slab's_highest_atom_but_H_ang": [0.45, 0.45], "slab_bonds_parted": {"S–Sn": 3}, "largest_move_of_a_slab_atom_but_H_ang": 2.19, "bader_charge_e": 2.9, "atoms'_Hirshfeld_moments_muB": [0.0, 0.0], "moment_of_the_cell_muB": 0.0, "highest_filled_and_lowest_empty_level_on_the_mesh_from_the_vacuum_eV": [-5.63, -5.04], "binding_within_the_cluster_lifted_off_and_frozen_eV": 1.5, "binding_of_that_frozen_cluster_to_the_slab_eV": 11.51, "distance_to_its_periodic_image_ang": 11.6, "atoms_from_its_middle_ang": ["Nb -0.74 -1.29 0.00", "Nb 0.74 1.29 0.00"], "nearest_slab_atoms_ang": ["S -0.99 2.72 -0.22", "S -2.85 -0.52 -0.22", "S 0.52 -0.30 1.71", "S 2.71 2.61 -0.39", "S -0.91 -3.66 -0.40", "Sn 0.79 1.47 -2.77", "Sn -0.88 -1.43 -2.78"]}}, "states_in_HSE06+D3(BJ)": {"lowest": {"moment_of_the_cell_muB": 0.0, "highest_filled_and_lowest_empty_level_on_the_mesh_from_the_vacuum_eV": [-5.78, -4.86]}, "clean slab": {"band_edges_from_the_vacuum_on_a_3x3_mesh_through_Gamma_eV": [-7.41, -4.94]}}, "lone_adatom": {"binding_against_the_free_atom_eV": {"r²SCAN+rVV10": 5.77, "PBEsol": 6.86, "rev-vdW-DF2": 6.72, "HSE06+D3(BJ)": 5.89}, "in_r²SCAN+rVV10": {"each_atom's_nearest_in_the_slab_ang": ["S 2.34, S 2.34, S 2.34"], "heights_over_the_clean_slab's_highest_atom_but_H_ang": [-0.06], "largest_move_of_a_slab_atom_but_H_ang": 0.68, "bader_charge_e": 1.48, "atoms'_Hirshfeld_moments_muB": [0.3], "moment_of_the_cell_muB": 1.0, "highest_filled_and_lowest_empty_level_on_the_mesh_from_the_vacuum_eV": [-6.37, -5.53]}}, "free_atom's_unpaired_electrons": {"r²SCAN+rVV10": 5.0, "PBEsol": 5.0, "rev-vdW-DF2": 5.0, "HSE06+D3(BJ)": 5.0}, "bulk_metal_cohesive_energy_eV": {"r²SCAN+rVV10": 6.76, "PBEsol": 7.7, "rev-vdW-DF2": 7.34}, "clean_slab_in_r²SCAN+rVV10": {"band_edges_from_the_vacuum_on_a_3x3_mesh_through_Gamma_eV": [-7.12, -5.16]}, "notes_on_the_results": {"doubts": ["On the learned potentials, bonds of the slab parted under 58% of the clusters of four that were let down on it. Such structures are many, so a lower one may well have been missed, for the lone adatom too.", "The program questioned the state or energy of the free atom in PBEsol (fractionally_occupied_shell) and the free atom in rev-vdW-DF2 (fractionally_occupied_shell)."]}, "run_times": ["relaxations with a learned potential, and not DFT, 3 runs (49 to 50 atoms): 3 to 9 s each on one shared H100.", "search for a cluster's structures on the learned potential PET-MAD-S v1.6.0, 2 runs (49 to 50 atoms): 118 to 157 s each on 8 vCPUs (AMD EPYC, Intel Xeon).", "search for a cluster's structures on the learned potential PET-OMat-S v1.0.0, 2 runs (49 to 50 atoms): 155 to 322 s each on 8 vCPUs (AMD EPYC).", "r²SCAN+rVV10 points of a first look at a cluster, in the DFT code, 12 runs (49 to 50 atoms): 12 to 19 s each on one H100.", "r²SCAN+rVV10 points of a first look at a cluster (first steps chosen on PET-MAD-S v1.6.0, corrected to them), in the DFT code, 2 runs (49 to 50 atoms): 19 to 21 s each on one H100.", "r²SCAN+rVV10 points of a first look at a cluster (first steps chosen on PET-OMat-S v1.0.0, corrected to them), in the DFT code, 2 runs (49 to 50 atoms): 18 to 19 s each on one H100.", "r²SCAN+rVV10 points that relax a cluster, in the DFT code, 2 runs (49 to 50 atoms): 10 to 13 s each on one H100.", "r²SCAN+rVV10 points that relax a cluster (first steps chosen on PET-OMat-S v1.0.0, corrected to them), in the DFT code (50 atoms): 23 s on one H100.", "r²SCAN+rVV10 points that relax a cluster (first steps chosen on PET-MAD-S v1.6.0, corrected to them), in the DFT code (50 atoms): 22 s on one H100.", "r²SCAN+rVV10 points that relax a cluster, with the search for lower states, in the DFT code, 2 runs (49 to 50 atoms): 17 to 23 s each on one H100.", "r²SCAN+rVV10 points that relax a cluster, with the search for lower states (first steps chosen on PET-MAD-S v1.6.0, corrected to them), in the DFT code (50 atoms): 30 s on one H100.", "PBEsol points that relax a cluster, with the search for lower states, in the DFT code, 2 runs (49 to 50 atoms): 14 to 17 s each on one H100.", "rev-vdW-DF2 points that relax a cluster, with the search for lower states, in the DFT code, 2 runs (49 to 50 atoms): 18 to 20 s each on one H100.", "HSE06+D3(BJ) single point of a cluster on its slab, with the search for lower states, in the DFT code, 3 runs (49 to 50 atoms): 26 to 46 s each on one H100.", "r²SCAN+rVV10 single points of a cluster lifted off its slab, with the search for lower states, in the DFT code (2 atoms): 22 s on one H100.", "r²SCAN+rVV10 scan of a sheet's lattice constant in the DFT code (3 atoms): 14 s on 8 vCPUs (AMD EPYC).", "r²SCAN+rVV10 relaxation of a clean slab (48 atoms): 75 s on 16 vCPUs (AMD EPYC).", "test of whether clusters break a slab's bonds, on the learned potential PET-MAD-S v1.6.0 (52 atoms): 71 s on 4 vCPUs (Intel Xeon).", "test of whether clusters break a slab's bonds, on the learned potential PET-OMat-S v1.0.0 (52 atoms): 87 s on 4 vCPUs (Intel Xeon).", "drawing of a cluster's random starts, 5 runs (49 to 51 atoms): 2 to 3 s each on 4 vCPUs (Intel Xeon).", "r²SCAN+rVV10 points that relax a cluster, with the search for lower states (first steps chosen on PET-OMat-S v1.0.0, corrected to them), in the DFT code (49 atoms): 24 s on one H100.", "PBEsol scan of a sheet's lattice constant in the DFT code (3 atoms): 15 s on 8 vCPUs (AMD EPYC).", "PBEsol relaxation of a clean slab, 2 runs (48 atoms): 13 to 287 s each on 16 vCPUs (AMD EPYC, Intel Xeon).", "PBEsol points that relax a cluster, with the search for lower states (first steps chosen on PET-OMat-S v1.0.0, corrected to them), in the DFT code (49 atoms): 24 s on one H100.", "rev-vdW-DF2 scan of a sheet's lattice constant in the DFT code (3 atoms): 21 s on 8 vCPUs (AMD EPYC).", "rev-vdW-DF2 relaxation of a clean slab, 2 runs (48 atoms): 18 to 114 s each on 16 vCPUs (AMD EPYC, Intel Xeon 6975P-C).", "rev-vdW-DF2 points that relax a cluster, with the search for lower states (first steps chosen on PET-OMat-S v1.0.0, corrected to them), in the DFT code (49 atoms): 22 s on one H100.", "r²SCAN+rVV10 single point of a clean slab, with the search for lower states, in the DFT code (48 atoms): 62 s on 16 vCPUs (AMD EPYC).", "r²SCAN+rVV10 states of a free atom in the DFT code (1 atoms): 89 s on 8 vCPUs (AMD EPYC).", "r²SCAN+rVV10 relaxation of a bulk metal in the DFT code (1 atoms): 10 s on 8 vCPUs (AMD EPYC).", "r²SCAN+rVV10 single point of a clean slab, for its band edges, in the DFT code (48 atoms): 9 s on one H200.", "PBEsol single point of a clean slab, with the search for lower states, in the DFT code (48 atoms): 36 s on 16 vCPUs (AMD EPYC).", "PBEsol states of a free atom in the DFT code (1 atoms): 28 s on 8 vCPUs (AMD EPYC).", "PBEsol relaxation of a bulk metal in the DFT code (1 atoms): 8 s on 8 vCPUs (AMD EPYC).", "rev-vdW-DF2 single point of a clean slab, with the search for lower states, in the DFT code (48 atoms): 49 s on 16 vCPUs (AMD EPYC).", "rev-vdW-DF2 states of a free atom in the DFT code (1 atoms): 267 s on 8 vCPUs (AMD EPYC).", "rev-vdW-DF2 relaxation of a bulk metal in the DFT code (1 atoms): 9 s on 8 vCPUs (AMD EPYC).", "HSE06+D3(BJ) single point of a clean slab, with the search for lower states, in the DFT code (48 atoms): 22 s on one H200.", "HSE06+D3(BJ) states of a free atom in the DFT code (1 atoms): 329 s on 8 vCPUs (AMD EPYC 9755).", "HSE06+D3(BJ) single point of a clean slab, for its band edges, in the DFT code (48 atoms): 7 s on one H200."]}